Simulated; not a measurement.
{"material": "I4/mmm TiH₂(101) on Pbca HfO₂(001)", "family": "metals on semiconductors and insulators", "design": {"substrate": "HfO2 Pbca", "film": "TiH2", "fit": 1}, "method": "One abrupt interface between two stoichiometric slabs in vacuum, at 0 K, with the film strained to the substrate. Indices are on the axes of each space group's standard setting. Each crystal was relaxed beforehand in r²SCAN+rVV10 in VASP. The learned potential PET-MAD ranked its faces and endings, and with D3 chose the arrangement, and but for magnetic metals and some other magnets set the film's thinning and inner displacements and each slab's far face, which DFT holds as they are. r²SCAN+rVV10 in our DFT code (PAW, 480 eV, dipole correction) relaxed up to 6 Å on each side of the interface, and the same atoms of each slab alone, for up to three pairs of endings. The values are those of the pair with the highest work of separation less the cost of its two cuts, which is the potential's less what the bare slabs gain in DFT. Band edges are those of the unstrained bulk crystals in HSE06, plus any spin–orbit shift from r²SCAN in VASP, lined up by the atoms' potentials in each slab's middle, and followed to the interface along any field there.", "check_against_measurements": {"summary": "The barriers were compared with published measurements on 249 pairs, whatever face was measured and with a pair's two barriers related by its measured gap, and were 0.45 eV off for electrons and 0.53 for holes (root mean square), with the largest misses on wide gaps. Their differences between two substrates under one metal beat predicting none, though for electrons only narrowly without the gaps of over 5 eV, but those between two metals on one substrate didn't: they were 0.44 eV off against 0.38, though 70% of those measured at 0.2 eV or more had the right sign. The works were compared with those of 62 pairs, mostly from liquid drops on ceramics or glass and then raised by 28% (the median by which the solid metals' calculated surface energies exceed their liquids' measured surface tensions), and were 0.76 J/m² too high on average, most of all on nitrides, SiC and diamond, and their differences were worse than predicting none (1.04 against 0.54 J/m²). The dipole is unchecked. Where two metals' barriers were calculated to differ by 0.65 eV or more, the measured difference was typically a third of that, so a ranking of metals is the calculation's, and may not hold in real contacts. The 25 electron barriers that were calculated at 0.6 eV or less, with 1.5 eV or more for holes, were 0.5 eV too low on average. About a fifth of the library was added after this comparison: most of its magnets, ordered alloys and semimetals, every crystal of over 24 atoms, and those with Pr, Nd or a noble gas. Eleven electron barriers with those metals, seven of them Cr's, were then 0.77 eV off, or 0.43 without Cr on BN, which was 2.2 eV too low. Three more were stopped unfinished.", "properties": {"electron barrier": {"bar": "missed, with an error in a change of substrate of 0.63 eV, against a bar of 0.40 and 1.31 for predicting no change", "least_change_taken_as_resolved": "0.65 eV"}, "hole barrier": {"bar": "missed, with an error in a change of substrate of 0.80 eV, against a bar of 0.40 and 1.71 for predicting no change", "least_change_taken_as_resolved": "0.8 eV"}}, "failed": {"a barrier's change between two metals on one substrate": "an error of 0.44 eV, against a bar of 0.40 and 0.38 for predicting no change", "work of separation": "an error in a change of 1.04 J/m², against a bar of 0.45 and 0.54 for predicting no change"}}, "known_limit": "Against measurements of liquid metals on crystals with a gap, this method's works of separation did worse than predicting no change. They are those of ideal, clean faces, and can be many times the measured ones, above all on diamond, SiC and nitrides.", "warnings": ["Nothing tests how far the two crystals would react in time, or whether this interface could be grown. Other faces, endings or oxygen contents can give very different values."], "caution": "Some of these results are doubtful; see the notes after them.", "substrate": {"formula": "HfO2", "space_group": "Pbca", "lattice_lengths_A": [5.037, 9.968, 5.214], "face": "(001)", "cells_in_the_ending": 1, "outer_planes_before_relaxing": "O₂, O₂ at 0.6 Å, Hf₂ at 1.1 Å, Hf₂ at 1.4 Å (the cut goes through a plane of O₄, and leaves it partly filled, with O₂)", "on_the_relaxed_bare_face": "each element's outermost atom lies at a depth of 0.0 Å for O and 1.0 Å for Hf", "hse06_gap_eV": 6.01, "r2scan_rvv10_gap_without_spin_orbit_coupling_eV": 4.88, "spin_orbit_coupling_included": true, "bare_ionisation_energy_eV": 9.21, "bare_electron_affinity_eV": 3.2}, "film": {"formula": "TiH2", "space_group": "I4/mmm", "lattice_lengths_A": [3.194, 3.194, 4.168], "face": "(101)", "cells_in_the_ending": 1, "outer_planes_before_relaxing": "H, Ti at 0.6 Å, H at 1.3 Å, H at 2.5 Å", "on_the_relaxed_bare_face": "each element's outermost atom lies at a depth of 0.0 Å for H and 0.9 Å for Ti", "note": "The lattice lengths are the unstrained crystal's, and the bare levels the strained film's.", "bare_work_function_eV": 4.16}, "fit": "6 cells of TiH₂(101) on 1 of HfO₂(001), with [10-1] along [100], in 50.2 Å² and 156 atoms; the film is strained by +4.0% and −4.1% in the plane and +0.1% along its normal", "values": {"electron_barrier_eV": 1.05, "hole_barrier_eV": 4.96, "work_of_separation_J_per_m2": 1.57, "shortest_distance_across_A": 1.96, "interface_dipole_eV": -0.08}, "standard_errors": {}, "definitions": {"electron_barrier_eV": "The substrate's conduction edge less the Fermi level.", "hole_barrier_eV": "The Fermi level less the substrate's valence edge.", "work_of_separation_J_per_m2": "The energy to part the interface into two relaxed slabs, with the film still strained.", "shortest_distance_across_A": "The shortest distance between an atom of the substrate and one of the film.", "interface_dipole_eV": "How far joining raises the film's levels against the substrate's, from where a common vacuum level puts them."}, "search": ["the learned potential PET-MAD, with D3's dispersion, relaxed 32 placings, and has a work of separation of 1.74 J/m² for this one", "HfO₂ ends, before relaxing and in one cell of its face, in O₂, O₂ at 0.6 Å, Hf₂ at 1.1 Å, Hf₂ at 1.4 Å (the cut goes through a plane of O₄, and leaves it partly filled, with O₂)", "TiH₂ ends, before relaxing and in one cell of its face, in H, Ti at 0.6 Å, H at 1.3 Å, H at 2.5 Å"], "other_endings": [], "bonding": "shortest distance across 1.96 Å (Ti–O, the film's atom first); contacts within 1.17 times their covalent radii and 0.7 Å of both atoms' shortest: Ti–O 8.0 per nm² at 1.96–2.12 Å, H–Hf 4.0 per nm² at 2.30–2.33 Å, Ti–Hf 2.0 per nm² at 3.68 Å", "structure": {"cell_A": [[5.037, 0.0, 0.0], [0.0, 9.968, 0.0], [0.0, 0.0, 43.2]], "symbols": "O O O O Hf Hf Hf Hf O O O O O O O O Hf Hf Hf Hf O O O O O O O O Hf Hf Hf Hf O O O O O O O O Hf Hf Hf Hf O O O O O O O O Hf Hf Hf Hf O O O O O O O O Hf Hf Hf Hf O O O O O O O O Hf Hf Hf Hf O O O O H Ti H H Ti H H Ti H H Ti H H Ti H H Ti H H Ti H H Ti H H Ti H H Ti H H Ti H H Ti H H Ti H H Ti H H Ti H H Ti H H Ti H H Ti H H Ti H H Ti H H Ti H H Ti H H Ti H H Ti H", "substrate_atoms": 84, "positions_from_the_learned_potential_A": [[2.62, 4.96, 7.51], [4.93, 9.94, 7.52], [2.21, 7.79, 7.78], [0.31, 2.81, 7.78], [3.79, 3.78, 8.54], [3.77, 8.76, 8.54], [1.55, 6.2, 8.72], [0.97, 1.21, 8.72], [2.9, 2.09, 9.12], [4.66, 7.07, 9.12], [2.6, 4.78, 10.02], [4.96, 9.77, 10.02], [0.09, 4.8, 9.84], [2.43, 9.78, 9.84], [0.43, 2.19, 10.48], [2.1, 7.17, 10.48], [3.87, 6.12, 10.99], [3.69, 1.14, 10.99], [1.3, 3.84, 11.37], [1.22, 8.82, 11.38], [4.45, 7.86, 11.87], [3.11, 2.87, 11.87], [0.05, 5.19, 12.42], [2.47, 0.21, 12.42], [2.57, 5.25, 12.59], [4.99, 0.27, 12.59], [1.86, 7.89, 13.17], [0.66, 2.9, 13.17], [3.81, 3.84, 13.63], [3.75, 8.82, 13.63], [1.23, 6.13, 14.0], [1.29, 1.15, 14.0], [3.18, 2.08, 14.46], [4.37, 7.07, 14.46], [2.51, 4.75, 15.06], [0.01, 9.73, 15.06], [5.02, 4.75, 15.18], [2.53, 9.73, 15.18], [0.66, 2.08, 15.78], [1.86, 7.07, 15.78], [3.75, 6.13, 16.24], [3.81, 1.15, 16.24], [1.29, 3.84, 16.61], [1.23, 8.82, 16.61], [4.37, 7.89, 17.07], [3.18, 2.9, 17.07], [0.01, 5.22, 17.66], [2.51, 0.23, 17.66], [2.53, 5.22, 17.79], [5.02, 0.23, 17.79], [1.86, 7.89, 18.38], [0.66, 2.9, 18.38], [3.81, 3.84, 18.85], [3.75, 8.82, 18.85], [1.23, 6.13, 19.21], [1.29, 1.15, 19.21], [3.18, 2.08, 19.67], [4.37, 7.07, 19.67], [2.47, 4.72, 20.3], [0.04, 9.71, 20.3], [5.0, 4.78, 20.46], [2.56, 9.76, 20.45], [0.6, 2.12, 21.02], [1.92, 7.1, 21.01], [3.74, 6.15, 21.45], [3.82, 1.16, 21.45], [1.22, 3.87, 21.83], [1.3, 8.85, 21.82], [4.55, 7.78, 22.41], [2.99, 2.8, 22.4], [4.99, 5.2, 23.03], [2.57, 0.22, 23.02], [2.47, 5.2, 22.87], [0.05, 0.21, 22.88], [2.06, 7.91, 23.69], [0.45, 2.91, 23.71], [3.62, 3.82, 24.06], [3.92, 8.8, 24.08], [1.25, 6.23, 24.34], [1.26, 1.22, 24.35], [2.81, 2.28, 25.12], [4.69, 7.21, 25.11], [2.61, 5.12, 25.28], [4.84, 0.22, 25.28], [2.93, 0.38, 35.69], [4.66, 0.37, 34.89], [1.39, 0.37, 34.3], [4.71, 0.37, 33.05], [1.45, 0.37, 32.39], [3.22, 0.37, 31.76], [1.54, 0.34, 30.49], [3.32, 0.39, 29.86], [0.03, 0.37, 29.22], [3.32, 0.4, 27.94], [2.45, 8.69, 27.55], [1.86, 0.31, 26.52], [0.41, 2.04, 35.69], [2.14, 2.03, 34.89], [3.91, 2.03, 34.3], [2.2, 2.03, 33.05], [3.97, 2.03, 32.39], [0.7, 2.03, 31.76], [4.07, 2.04, 30.49], [0.81, 2.01, 29.88], [2.56, 2.03, 29.18], [0.89, 1.98, 27.99], [0.06, 0.38, 27.25], [4.44, 2.15, 26.81], [2.93, 3.7, 35.69], [4.66, 3.69, 34.89], [1.39, 3.69, 34.3], [4.71, 3.69, 33.05], [1.45, 3.69, 32.39], [3.22, 3.69, 31.76], [1.52, 3.69, 30.51], [3.26, 3.68, 29.87], [0.02, 3.69, 29.39], [3.3, 3.69, 27.95], [2.59, 2.04, 27.19], [1.67, 3.66, 26.77], [0.41, 5.36, 35.69], [2.14, 5.35, 34.89], [3.91, 5.36, 34.3], [2.2, 5.35, 33.05], [3.97, 5.35, 32.39], [0.7, 5.35, 31.76], [4.05, 5.34, 30.5], [0.79, 5.38, 29.88], [2.55, 5.34, 29.23], [0.82, 5.43, 27.98], [0.08, 3.69, 27.6], [4.42, 5.2, 26.71], [2.93, 7.02, 35.69], [4.66, 7.02, 34.89], [1.39, 7.02, 34.3], [4.71, 7.01, 33.05], [1.45, 7.02, 32.39], [3.22, 7.01, 31.76], [1.53, 7.03, 30.49], [3.31, 6.99, 29.86], [0.01, 7.01, 29.17], [3.27, 6.99, 27.94], [2.55, 5.34, 27.25], [1.76, 7.1, 26.55], [0.41, 8.68, 35.69], [2.14, 8.68, 34.89], [3.91, 8.68, 34.3], [2.2, 8.68, 33.05], [3.97, 8.68, 32.39], [0.7, 8.67, 31.76], [4.03, 8.67, 30.5], [0.74, 8.67, 29.87], [2.53, 8.68, 29.36], [0.66, 8.66, 27.95], [5.0, 7.02, 27.19], [4.09, 8.69, 26.81]], "relaxed_positions_A": [[2.62, 4.96, 7.51], [4.93, 9.94, 7.52], [2.21, 7.79, 7.78], [0.31, 2.81, 7.78], [3.79, 3.78, 8.54], [3.77, 8.76, 8.54], [1.55, 6.2, 8.72], [0.97, 1.21, 8.72], [2.9, 2.09, 9.12], [4.66, 7.07, 9.12], [2.6, 4.78, 10.02], [4.96, 9.77, 10.02], [0.09, 4.8, 9.84], [2.43, 9.78, 9.84], [0.43, 2.19, 10.48], [2.1, 7.17, 10.48], [3.87, 6.12, 10.99], [3.69, 1.14, 10.99], [1.3, 3.84, 11.37], [1.22, 8.82, 11.38], [4.45, 7.86, 11.87], [3.11, 2.87, 11.87], [0.05, 5.19, 12.42], [2.47, 0.21, 12.42], [2.57, 5.25, 12.59], [4.99, 0.27, 12.59], [1.86, 7.89, 13.17], [0.66, 2.9, 13.17], [3.81, 3.84, 13.63], [3.75, 8.82, 13.63], [1.23, 6.13, 14.0], [1.29, 1.15, 14.0], [3.18, 2.08, 14.46], [4.37, 7.07, 14.46], [2.51, 4.75, 15.06], [0.01, 9.73, 15.06], [5.02, 4.75, 15.18], [2.53, 9.73, 15.18], [0.66, 2.08, 15.78], [1.86, 7.07, 15.78], [3.75, 6.13, 16.24], [3.81, 1.15, 16.24], [1.29, 3.84, 16.61], [1.23, 8.82, 16.61], [4.37, 7.89, 17.07], [3.18, 2.9, 17.07], [0.01, 5.22, 17.66], [2.51, 0.23, 17.66], [2.53, 5.22, 17.79], [5.02, 0.23, 17.79], [1.86, 7.89, 18.38], [0.66, 2.9, 18.38], [3.81, 3.84, 18.85], [3.75, 8.82, 18.85], [1.23, 6.13, 19.21], [1.29, 1.15, 19.21], [3.18, 2.08, 19.67], [4.37, 7.07, 19.67], [2.47, 4.72, 20.25], [0.04, 9.7, 20.26], [5.0, 4.76, 20.44], [2.56, 9.75, 20.43], [0.63, 2.09, 20.99], [1.89, 7.09, 20.98], [3.73, 6.13, 21.47], [3.82, 1.15, 21.47], [1.22, 3.85, 21.84], [1.29, 8.84, 21.83], [4.5, 7.81, 22.35], [3.06, 2.84, 22.34], [4.99, 5.21, 23.0], [2.55, 0.23, 22.99], [2.46, 5.2, 22.85], [0.04, 0.2, 22.87], [2.02, 7.9, 23.65], [0.5, 2.9, 23.67], [3.65, 3.8, 24.09], [3.89, 8.79, 24.08], [1.24, 6.22, 24.36], [1.25, 1.21, 24.4], [2.86, 2.24, 25.04], [4.67, 7.23, 25.07], [2.68, 5.16, 25.22], [4.83, 0.16, 25.27], [2.89, 0.37, 35.68], [4.61, 0.36, 34.88], [1.35, 0.36, 34.29], [4.67, 0.36, 33.04], [1.4, 0.36, 32.38], [3.18, 0.36, 31.76], [1.52, 0.34, 30.49], [3.3, 0.38, 29.85], [0.01, 0.38, 29.18], [3.36, 0.39, 27.88], [2.53, 8.65, 27.52], [1.93, 0.23, 26.36], [0.37, 2.03, 35.68], [2.1, 2.02, 34.88], [3.87, 2.02, 34.29], [2.15, 2.02, 33.04], [3.92, 2.02, 32.38], [0.66, 2.02, 31.76], [4.06, 2.03, 30.48], [0.82, 2.01, 29.87], [2.56, 2.03, 29.15], [0.91, 1.99, 27.96], [0.13, 0.41, 27.21], [4.46, 2.13, 26.7], [2.89, 3.69, 35.68], [4.61, 3.68, 34.88], [1.35, 3.68, 34.29], [4.67, 3.68, 33.04], [1.4, 3.68, 32.38], [3.18, 3.68, 31.76], [1.52, 3.69, 30.5], [3.28, 3.68, 29.85], [0.01, 3.68, 29.27], [3.34, 3.68, 27.9], [2.62, 2.06, 27.11], [1.71, 3.65, 26.64], [0.37, 5.35, 35.68], [2.1, 5.34, 34.88], [3.87, 5.34, 34.29], [2.15, 5.34, 33.04], [3.92, 5.34, 32.38], [0.66, 5.34, 31.76], [4.05, 5.33, 30.48], [0.79, 5.36, 29.86], [2.54, 5.33, 29.19], [0.84, 5.4, 27.95], [0.11, 3.69, 27.45], [4.41, 5.22, 26.65], [2.89, 7.01, 35.68], [4.61, 7.0, 34.88], [1.35, 7.01, 34.29], [4.67, 7.0, 33.04], [1.4, 7.0, 32.38], [3.18, 7.0, 31.76], [1.51, 7.02, 30.48], [3.3, 6.98, 29.86], [-0.01, 6.98, 29.15], [3.31, 6.96, 27.89], [2.56, 5.29, 27.18], [1.79, 7.14, 26.43], [0.37, 8.67, 35.68], [2.1, 8.67, 34.88], [3.87, 8.67, 34.29], [2.15, 8.66, 33.04], [3.92, 8.67, 32.38], [0.66, 8.66, 31.76], [4.01, 8.67, 30.5], [0.71, 8.66, 29.84], [2.5, 8.67, 29.31], [0.75, 8.65, 27.91], [5.06, 6.97, 27.13], [4.18, 8.65, 26.81]], "largest_force_eV_per_A": 0.041}, "notes_on_the_results": {"warnings": ["HfO₂'s bare levels, and so the dipole, are those of its partly filled plane, and may be far from a real surface's. So may the line-up, where the crystals hardly bond."]}, "run_times": ["structure search with the learned potential PET-MAD and D3 (156 atoms): 447 s on 16 vCPUs (AMD EPYC).", "r²SCAN+rVV10 potentials and edges of a bulk crystal in our DFT code (24 atoms): 12 s on 16 vCPUs (Intel Xeon).", "HSE06 band edges of a bulk crystal in our DFT code (24 atoms): 25 s on 60 vCPUs (AMD EPYC).", "r²SCAN+rVV10 relaxation of a slab in our DFT code, 3 runs (72 to 156 atoms): 79 to 770 s each on 16 vCPUs (AMD EPYC, Intel Xeon).", "r²SCAN+rVV10 single point of a slab in our DFT code, 3 runs (72 to 156 atoms): 35 to 400 s each on 16 vCPUs (Intel Xeon)."]}